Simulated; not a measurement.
{"series": "Ru clusters on monolayer MoS₂", "what_changes": "the number of atoms", "about": "These values are gathered from the members' own records, and the series may have further members that aren't given here. A pair of members is compared in the methods that have both. The methods disagree on it if two put it in opposite orders, each by more than any stated margin, and it's otherwise too close to tell if one is within that margin. Signs are counted likewise. A percentage is null where the mean size is within the margin. Agreement between methods doesn't show that they're right.", "quantities": [{"quantity": "binding of the last atom, against a lone adatom, in eV", "methods_and_checks": ["Slab DFT in our DFT code, on the lowest flat and heaped clusters that a search with learned potentials and DFT found. Each semilocal method relaxed those, and any hybrid's or VASP's values are single points. A positive binding is a gain. One that breaks or much stretches a bond of the slab counts as reacted, and is used only where no other was found, or where most clusters react. A cluster is heaped if an atom sits on top of others, or stands over 1.2 Å above one and clearly further from the slab, so an upright one counts. Any other is called flat, and can be tilted, puckered or even three-dimensional. Either may be a saddle. This method missed our own marks against measurements. In r²SCAN+rVV10, dimers' binding on metals had a median error of 47% (0.09 eV; always guessing the measured median gives 34%), too strong in 6 of 14, with the right sign in 10 of 11 changes over 0.1 eV. Lone atoms' binding, nearly all on metals, had a median error of 26% (0.53 eV; always guessing the measured median gives 15%), too strong in 21 of 26, with the right sign in 48 of 62 changes over 0.1 eV. Whether the flat cluster of six is the lower gave the observed wetting in 50 of 59 pairs, and wrongly said 'wets' in 9 and 'does not wet' in 0, while guessing that metals alone are wetted gets 50. No nitride, silica or passivated face was among these. The search can miss a form's lowest cluster, and the slab, its mesh or a sheet's cell can be too small. A search of twice the effort from another seed, on 25 random pairs whose surface mostly stays intact, ended over 0.1 eV lower for 8 of 129 structures and as much higher for 1 (by at most 1.2 eV, or 11% of that one's binding against free atoms). It found 6 forms that the first hadn't, and missed 3. With a denser mesh (and a metal one layer thicker) or a wider sheet, the binding per atom of 12 clusters of four against free atoms moved by at most 0.09 eV (2%). Heaped less flat moved by at most 0.11 eV (10% of its mean size), but for one case whose new search missed the lowest heap, by 2.0 eV."], "members": [{"member": "2 atoms", "note": "A reacted structure lies 1.1 eV lower in r²SCAN+rVV10. Its own record lists doubts.", "r²SCAN+rVV10": 0.78, "PBEsol": 1.24, "rev-vdW-DF2": 1.12, "HSE06+D3(BJ)": 0.53}, {"member": "3 atoms", "note": "Its own record lists doubts.", "r²SCAN+rVV10": 1.71, "PBEsol": 2.12, "rev-vdW-DF2": 1.98}, {"member": "4 atoms", "note": "Its own record lists doubts.", "r²SCAN+rVV10": 1.9, "PBEsol": 1.79, "rev-vdW-DF2": 1.98}, {"member": "5 atoms", "note": "Its own record lists doubts.", "r²SCAN+rVV10": 1.5, "PBEsol": 1.47, "rev-vdW-DF2": 1.6}, {"member": "6 atoms", "note": "Its flat form's atoms differ in height by 0.9 Å, so that form isn't a level layer. Its own record lists doubts.", "r²SCAN+rVV10": 1.94, "PBEsol": 1.82, "rev-vdW-DF2": 1.88}], "agreement": {"margin": 0.05, "all methods": {"on_each_member's_sign": {"agree": 5, "disagree": 0}, "on_each_pair's_order": {"agree": 7, "disagree": 2, "too_close_to_tell": 1}}, "PBEsol against r²SCAN+rVV10": {"on_each_member's_sign": {"agree": 5, "disagree": 0}, "on_each_pair's_order": {"agree": 7, "disagree": 2, "too_close_to_tell": 1}, "mean_difference": 0.122, "mean_absolute_difference_as_percent_of_the_mean_size": 14.4, "mean_absolute_difference_in_changes_between_members_as_percent_of_their_mean_size": 61.8}, "rev-vdW-DF2 against r²SCAN+rVV10": {"on_each_member's_sign": {"agree": 5, "disagree": 0}, "on_each_pair's_order": {"agree": 7, "disagree": 1, "too_close_to_tell": 2}, "mean_difference": 0.146, "mean_absolute_difference_as_percent_of_the_mean_size": 10.9, "mean_absolute_difference_in_changes_between_members_as_percent_of_their_mean_size": 36.4}}}, {"quantity": "energy per atom over the bulk metal, in eV", "methods_and_checks": ["Slab DFT in our DFT code, on the lowest flat and heaped clusters that a search with learned potentials and DFT found. Each semilocal method relaxed those, and any hybrid's or VASP's values are single points. A positive binding is a gain. One that breaks or much stretches a bond of the slab counts as reacted, and is used only where no other was found, or where most clusters react. A cluster is heaped if an atom sits on top of others, or stands over 1.2 Å above one and clearly further from the slab, so an upright one counts. Any other is called flat, and can be tilted, puckered or even three-dimensional. Either may be a saddle. This method missed our own marks against measurements. In r²SCAN+rVV10, dimers' binding on metals had a median error of 47% (0.09 eV; always guessing the measured median gives 34%), too strong in 6 of 14, with the right sign in 10 of 11 changes over 0.1 eV. Lone atoms' binding, nearly all on metals, had a median error of 26% (0.53 eV; always guessing the measured median gives 15%), too strong in 21 of 26, with the right sign in 48 of 62 changes over 0.1 eV. Whether the flat cluster of six is the lower gave the observed wetting in 50 of 59 pairs, and wrongly said 'wets' in 9 and 'does not wet' in 0, while guessing that metals alone are wetted gets 50. No nitride, silica or passivated face was among these. The search can miss a form's lowest cluster, and the slab, its mesh or a sheet's cell can be too small. A search of twice the effort from another seed, on 25 random pairs whose surface mostly stays intact, ended over 0.1 eV lower for 8 of 129 structures and as much higher for 1 (by at most 1.2 eV, or 11% of that one's binding against free atoms). It found 6 forms that the first hadn't, and missed 3. With a denser mesh (and a metal one layer thicker) or a wider sheet, the binding per atom of 12 clusters of four against free atoms moved by at most 0.09 eV (2%). Heaped less flat moved by at most 0.11 eV (10% of its mean size), but for one case whose new search missed the lowest heap, by 2.0 eV."], "members": [{"member": "2 atoms", "note": "A reacted structure lies 1.1 eV lower in r²SCAN+rVV10. Its own record lists doubts.", "r²SCAN+rVV10": 3.44, "PBEsol": 3.39, "rev-vdW-DF2": 3.41}, {"member": "3 atoms", "note": "Its own record lists doubts.", "r²SCAN+rVV10": 3.0, "PBEsol": 2.89, "rev-vdW-DF2": 2.94}, {"member": "4 atoms", "note": "Its own record lists doubts.", "r²SCAN+rVV10": 2.73, "PBEsol": 2.72, "rev-vdW-DF2": 2.7}, {"member": "5 atoms", "note": "Its own record lists doubts.", "r²SCAN+rVV10": 2.65, "PBEsol": 2.69, "rev-vdW-DF2": 2.63}, {"member": "6 atoms", "note": "Its flat form's atoms differ in height by 0.9 Å, so that form isn't a level layer. Its own record lists doubts.", "r²SCAN+rVV10": 2.53, "PBEsol": 2.6, "rev-vdW-DF2": 2.54}], "agreement": {"margin": 0.04, "all methods": {"on_each_member's_sign": {"agree": 5, "disagree": 0}, "on_each_pair's_order": {"agree": 9, "disagree": 0, "too_close_to_tell": 1}}, "PBEsol against r²SCAN+rVV10": {"on_each_member's_sign": {"agree": 5, "disagree": 0}, "on_each_pair's_order": {"agree": 9, "disagree": 0, "too_close_to_tell": 1}, "mean_difference": -0.012, "mean_absolute_difference_as_percent_of_the_mean_size": 2.0, "mean_absolute_difference_in_changes_between_members_as_percent_of_their_mean_size": 20.7}, "rev-vdW-DF2 against r²SCAN+rVV10": {"on_each_member's_sign": {"agree": 5, "disagree": 0}, "on_each_pair's_order": {"agree": 10, "disagree": 0}, "mean_difference": -0.026, "mean_absolute_difference_as_percent_of_the_mean_size": 1.0, "mean_absolute_difference_in_changes_between_members_as_percent_of_their_mean_size": 6.9}}}, {"quantity": "heaped less flat, for the whole cluster (positive if flat is lower), in eV", "methods_and_checks": ["Slab DFT in our DFT code, on the lowest flat and heaped clusters that a search with learned potentials and DFT found. Each semilocal method relaxed those, and any hybrid's or VASP's values are single points. A positive binding is a gain. One that breaks or much stretches a bond of the slab counts as reacted, and is used only where no other was found, or where most clusters react. A cluster is heaped if an atom sits on top of others, or stands over 1.2 Å above one and clearly further from the slab, so an upright one counts. Any other is called flat, and can be tilted, puckered or even three-dimensional. Either may be a saddle. This method missed our own marks against measurements. In r²SCAN+rVV10, dimers' binding on metals had a median error of 47% (0.09 eV; always guessing the measured median gives 34%), too strong in 6 of 14, with the right sign in 10 of 11 changes over 0.1 eV. Lone atoms' binding, nearly all on metals, had a median error of 26% (0.53 eV; always guessing the measured median gives 15%), too strong in 21 of 26, with the right sign in 48 of 62 changes over 0.1 eV. Whether the flat cluster of six is the lower gave the observed wetting in 50 of 59 pairs, and wrongly said 'wets' in 9 and 'does not wet' in 0, while guessing that metals alone are wetted gets 50. No nitride, silica or passivated face was among these. The search can miss a form's lowest cluster, and the slab, its mesh or a sheet's cell can be too small. A search of twice the effort from another seed, on 25 random pairs whose surface mostly stays intact, ended over 0.1 eV lower for 8 of 129 structures and as much higher for 1 (by at most 1.2 eV, or 11% of that one's binding against free atoms). It found 6 forms that the first hadn't, and missed 3. With a denser mesh (and a metal one layer thicker) or a wider sheet, the binding per atom of 12 clusters of four against free atoms moved by at most 0.09 eV (2%). Heaped less flat moved by at most 0.11 eV (10% of its mean size), but for one case whose new search missed the lowest heap, by 2.0 eV."], "members": [{"member": "3 atoms", "note": "Its own record lists doubts.", "r²SCAN+rVV10": 0.41, "PBEsol": 1.05, "rev-vdW-DF2": 0.68}, {"member": "4 atoms", "note": "Its own record lists doubts.", "r²SCAN+rVV10": -1.02, "PBEsol": -1.14, "rev-vdW-DF2": -0.98, "HSE06+D3(BJ)": -0.8}, {"member": "5 atoms", "note": "Its own record lists doubts.", "r²SCAN+rVV10": -1.38, "PBEsol": -0.78, "rev-vdW-DF2": -1.32}, {"member": "6 atoms", "note": "Its flat form's atoms differ in height by 0.9 Å, so that form isn't a level layer. Its own record lists doubts.", "r²SCAN+rVV10": -1.88, "PBEsol": -1.18, "rev-vdW-DF2": -1.39, "HSE06+D3(BJ)": -1.77}], "agreement": {"margin": 0.05, "all methods": {"on_each_member's_sign": {"agree": 4, "disagree": 0}, "on_each_pair's_order": {"agree": 4, "disagree": 1, "too_close_to_tell": 1}}, "PBEsol against r²SCAN+rVV10": {"on_each_member's_sign": {"agree": 4, "disagree": 0}, "on_each_pair's_order": {"agree": 4, "disagree": 1, "too_close_to_tell": 1}, "mean_difference": 0.455, "mean_absolute_difference_as_percent_of_the_mean_size": 43.9, "mean_absolute_difference_in_changes_between_members_as_percent_of_their_mean_size": 34.6}, "rev-vdW-DF2 against r²SCAN+rVV10": {"on_each_member's_sign": {"agree": 4, "disagree": 0}, "on_each_pair's_order": {"agree": 6, "disagree": 0}, "mean_difference": 0.215, "mean_absolute_difference_as_percent_of_the_mean_size": 18.3, "mean_absolute_difference_in_changes_between_members_as_percent_of_their_mean_size": 21.6}, "HSE06+D3(BJ) against r²SCAN+rVV10": {"on_each_member's_sign": {"agree": 2, "disagree": 0}, "on_each_pair's_order": {"agree": 1, "disagree": 0}, "mean_difference": 0.165, "mean_absolute_difference_as_percent_of_the_mean_size": 11.4, "mean_absolute_difference_in_changes_between_members_as_percent_of_their_mean_size": 12.8}}}]}